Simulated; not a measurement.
{"series": "Vacancies, alone or with a guest, diffusing along the coincidence interface of tetragonal MoSi2(110) with N-terminated TiN(111)", "what_changes": "the moving element", "about": "These values are gathered from the members' own records, and the series may have further members that aren't given here. A pair of members is compared in the methods that have both. The methods disagree on it if two put it in opposite orders, each by more than any stated margin, and it's otherwise too close to tell if one is within that margin. Signs are counted likewise. A percentage is null where the mean size is within the margin. Agreement between methods doesn't show that they're right.", "quantities": [{"quantity": "migration barrier in the easiest direction, in eV", "methods_and_checks": ["r²SCAN forms and saddles in the DFT code, from a learned potential's search, with the other methods as single points on those structures, scaled to their own lattices. They're at 0 K, with one defect in a small periodic cell. Each migration barrier counts from the lowest state in its own cell, so an interface that binds the mover can have a higher one than the crystal and still carry more. A migration barrier leaves out the cost of forming the defect. Antisites weren't sought beside a guest, while one of the host's own defects stands for any small group that was found with that atom less or more. Guests weren't tried inside the liner or cap. This sort missed its lab check, of activation energies along wires' interfaces. Differences between liners or caps were off by 0.39 eV, or 128% of their measured size. Real liners and caps are often amorphous, and ours are crystals."], "members": [{"member": "B in place of Si, with one Si vacancy", "r²SCAN": 1.7, "PBEsol": 1.69, "RPBE": 1.73}, {"member": "C in place of Si, with one Si vacancy", "r²SCAN": 2.72, "PBEsol": 2.46, "RPBE": 2.33}, {"member": "Al in place of Si, with one Si vacancy", "r²SCAN": 1.47, "PBEsol": 1.44, "RPBE": 1.38}, {"member": "the Si vacancy", "r²SCAN": 1.14, "PBEsol": 0.92, "RPBE": 1.06}, {"member": "P in place of Si, with one Si vacancy", "r²SCAN": 1.94, "PBEsol": 1.86, "RPBE": 1.88}, {"member": "S in place of Si, with one Si vacancy", "r²SCAN": 1.9, "PBEsol": 1.82, "RPBE": 1.66}, {"member": "Cl in place of Si, with one Si vacancy", "r²SCAN": 2.55, "PBEsol": 2.58, "RPBE": 2.31}, {"member": "Cu in place of Si, with one Si vacancy", "r²SCAN": 1.36, "PBEsol": 1.43, "RPBE": 1.35}, {"member": "As in place of Si, with one Si vacancy", "r²SCAN": 1.76, "PBEsol": 1.71, "RPBE": 1.68}, {"member": "the Mo vacancy", "note": "For the Mo vacancy, at the interface: the final single point at its highest point along [-111] is magnetic, which lowers it by 0.06 eV in r²SCAN, and it wasn't relaxed in that state.", "r²SCAN": 1.7, "PBEsol": 1.97, "RPBE": 1.72}, {"member": "Sb in place of Si, with one Si vacancy", "r²SCAN": 2.36, "PBEsol": 2.18, "RPBE": 2.28}], "agreement": {"margin": 0.05, "all methods": {"on_each_member's_sign": {"agree": 11, "disagree": 0}, "on_each_pair's_order": {"agree": 43, "disagree": 5, "too_close_to_tell": 7}}, "PBEsol against r²SCAN": {"on_each_member's_sign": {"agree": 11, "disagree": 0}, "on_each_pair's_order": {"agree": 47, "disagree": 4, "too_close_to_tell": 4}, "mean_difference": -0.0491, "mean_absolute_difference_as_percent_of_the_mean_size": 6.2, "mean_absolute_difference_in_changes_between_members_as_percent_of_their_mean_size": 28.9}, "RPBE against r²SCAN": {"on_each_member's_sign": {"agree": 11, "disagree": 0}, "on_each_pair's_order": {"agree": 44, "disagree": 2, "too_close_to_tell": 9}, "mean_difference": -0.111, "mean_absolute_difference_as_percent_of_the_mean_size": 6.4, "mean_absolute_difference_in_changes_between_members_as_percent_of_their_mean_size": 24.3}}}, {"quantity": "segregation energy of the lowest state, in eV (negative where it's bound)", "methods_and_checks": ["r²SCAN forms and saddles in the DFT code, from a learned potential's search, with the other methods as single points on those structures, scaled to their own lattices. They're at 0 K, with one defect in a small periodic cell. Each migration barrier counts from the lowest state in its own cell, so an interface that binds the mover can have a higher one than the crystal and still carry more. A migration barrier leaves out the cost of forming the defect. Antisites weren't sought beside a guest, while one of the host's own defects stands for any small group that was found with that atom less or more. Guests weren't tried inside the liner or cap. This sort missed its lab check, of activation energies along wires' interfaces. Differences between liners or caps were off by 0.39 eV, or 128% of their measured size. Real liners and caps are often amorphous, and ours are crystals. The perfect crystal's energy, from which a segregation energy counts, is corrected to a cell of 432 sites, by a method's own change there, or else by that of r²SCAN (or RPBE, for RPBE+D4). In MoSi2 and WSi2 a defect's energy can converge slowly with the cell's size. So a weak binding's sign may differ at a lower coverage. "], "members": [{"member": "B in place of Si, with one Si vacancy", "r²SCAN": -2.18, "PBEsol": -1.6, "RPBE": -2.09}, {"member": "C in place of Si, with one Si vacancy", "r²SCAN": -2.27, "PBEsol": -1.57, "RPBE": -2.01}, {"member": "Al in place of Si, with one Si vacancy", "r²SCAN": -1.88, "PBEsol": -1.52, "RPBE": -1.74}, {"member": "the Si vacancy", "r²SCAN": -1.19, "PBEsol": -0.88, "RPBE": -1.12}, {"member": "P in place of Si, with one Si vacancy", "r²SCAN": -1.21, "PBEsol": -0.93, "RPBE": -1.18}, {"member": "S in place of Si, with one Si vacancy", "r²SCAN": -1.46, "PBEsol": -1.22, "RPBE": -1.35}, {"member": "Cl in place of Si, with one Si vacancy", "r²SCAN": -3.03, "PBEsol": -2.68, "RPBE": -2.87}, {"member": "Cu in place of Si, with one Si vacancy", "r²SCAN": -1.98, "PBEsol": -1.61, "RPBE": -1.88}, {"member": "As in place of Si, with one Si vacancy", "r²SCAN": -1.21, "PBEsol": -0.95, "RPBE": -1.24}, {"member": "the Mo vacancy", "note": "For the Mo vacancy, at the interface: the final single point at its highest point along [-111] is magnetic, which lowers it by 0.06 eV in r²SCAN, and it wasn't relaxed in that state.", "r²SCAN": -3.02, "PBEsol": -2.48, "RPBE": -2.78}, {"member": "Sb in place of Si, with one Si vacancy", "r²SCAN": -1.83, "PBEsol": -1.68, "RPBE": -1.82}], "agreement": {"margin": 0.05, "all methods": {"on_each_member's_sign": {"agree": 11, "disagree": 0}, "on_each_pair's_order": {"agree": 43, "disagree": 4, "too_close_to_tell": 8}}, "PBEsol against r²SCAN": {"on_each_member's_sign": {"agree": 11, "disagree": 0}, "on_each_pair's_order": {"agree": 43, "disagree": 3, "too_close_to_tell": 9}, "mean_difference": 0.376, "mean_absolute_difference_as_percent_of_the_mean_size": 19.5, "mean_absolute_difference_in_changes_between_members_as_percent_of_their_mean_size": 24.4}, "RPBE against r²SCAN": {"on_each_member's_sign": {"agree": 11, "disagree": 0}, "on_each_pair's_order": {"agree": 49, "disagree": 1, "too_close_to_tell": 5}, "mean_difference": 0.107, "mean_absolute_difference_as_percent_of_the_mean_size": 5.8, "mean_absolute_difference_in_changes_between_members_as_percent_of_their_mean_size": 13.8}}}, {"quantity": "migration barrier in the easiest direction less the perfect crystal's, in eV"}, {"quantity": "activation energy of that mover's dilute flux in the easiest direction less the perfect crystal's, in eV (with the segregation energy counted)", "methods_and_checks": ["r²SCAN forms and saddles in the DFT code, from a learned potential's search, with the other methods as single points on those structures, scaled to their own lattices. They're at 0 K, with one defect in a small periodic cell. Each migration barrier counts from the lowest state in its own cell, so an interface that binds the mover can have a higher one than the crystal and still carry more. A migration barrier leaves out the cost of forming the defect. Antisites weren't sought beside a guest, while one of the host's own defects stands for any small group that was found with that atom less or more. Guests weren't tried inside the liner or cap. This sort missed its lab check, of activation energies along wires' interfaces. Differences between liners or caps were off by 0.39 eV, or 128% of their measured size. Real liners and caps are often amorphous, and ours are crystals. The perfect crystal's energy, from which a segregation energy counts, is corrected to a cell of 432 sites, by a method's own change there, or else by that of r²SCAN (or RPBE, for RPBE+D4). In MoSi2 and WSi2 a defect's energy can converge slowly with the cell's size. So a weak binding's sign may differ at a lower coverage. "], "members": [{"member": "B in place of Si, with one Si vacancy", "r²SCAN": -1.1, "PBEsol": -0.52, "RPBE": -0.92}, {"member": "C in place of Si, with one Si vacancy", "r²SCAN": -0.81, "PBEsol": -0.66, "RPBE": -1.04}, {"member": "Al in place of Si, with one Si vacancy", "r²SCAN": -1.01, "PBEsol": -0.7, "RPBE": -0.92}, {"member": "the Si vacancy", "r²SCAN": -0.63, "PBEsol": -0.54, "RPBE": -0.58}, {"member": "P in place of Si, with one Si vacancy", "r²SCAN": -0.13, "PBEsol": 0.1, "RPBE": -0.07}, {"member": "S in place of Si, with one Si vacancy", "r²SCAN": -0.71, "PBEsol": -0.52, "RPBE": -0.74}, {"member": "Cl in place of Si, with one Si vacancy", "r²SCAN": -2.0, "PBEsol": -1.51, "RPBE": -1.93}, {"member": "Cu in place of Si, with one Si vacancy", "r²SCAN": -1.22, "PBEsol": -0.69, "RPBE": -1.02}, {"member": "As in place of Si, with one Si vacancy", "r²SCAN": -0.35, "PBEsol": -0.16, "RPBE": -0.38}, {"member": "the Mo vacancy", "note": "For the Mo vacancy, at the interface: the final single point at its highest point along [-111] is magnetic, which lowers it by 0.06 eV in r²SCAN, and it wasn't relaxed in that state.", "r²SCAN": -7.22, "PBEsol": -6.14, "RPBE": -6.38}, {"member": "Sb in place of Si, with one Si vacancy", "r²SCAN": -0.44, "PBEsol": -0.48, "RPBE": -0.43}], "agreement": {"margin": 0.05, "all methods": {"on_each_member's_sign": {"agree": 10, "disagree": 1}, "on_each_pair's_order": {"agree": 44, "disagree": 3, "too_close_to_tell": 8}}, "PBEsol against r²SCAN": {"on_each_member's_sign": {"agree": 10, "disagree": 1}, "on_each_pair's_order": {"agree": 45, "disagree": 2, "too_close_to_tell": 8}, "mean_difference": 0.345, "mean_absolute_difference_as_percent_of_the_mean_size": 24.8, "mean_absolute_difference_in_changes_between_members_as_percent_of_their_mean_size": 20.6}, "RPBE against r²SCAN": {"on_each_member's_sign": {"agree": 11, "disagree": 0}, "on_each_pair's_order": {"agree": 50, "disagree": 2, "too_close_to_tell": 3}, "mean_difference": 0.11, "mean_absolute_difference_as_percent_of_the_mean_size": 11.5, "mean_absolute_difference_in_changes_between_members_as_percent_of_their_mean_size": 15.5}}}]}